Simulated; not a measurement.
{"material": "P2₁2₁2₁ ZnO₂H₂(001) on P2/c ScNbO₄(010)", "family": "junctions of semiconductors and insulators", "design": {"substrate": "ScNbO4", "film": "ZnO2H2", "fit": 1}, "method": "One abrupt interface between two stoichiometric slabs in vacuum, at 0 K, with the film strained to the substrate. Indices are on the axes of each space group's standard setting. Each crystal was relaxed beforehand in r²SCAN+rVV10 in VASP. The learned potential PET-MAD ranked its faces and endings, and with D3 chose the arrangement, and but for magnetic metals and some other magnets set the film's thinning and inner displacements and each slab's far face, which DFT holds as they are. r²SCAN+rVV10 in our DFT code (PAW, 480 eV, dipole correction) relaxed up to 6 Å on each side of the interface, and the same atoms of each slab alone, for up to three pairs of endings. The values are those of the pair with the highest work of separation less the cost of its two cuts, which is the potential's less what the bare slabs gain in DFT. Band edges are those of the unstrained bulk crystals in HSE06, plus any spin–orbit shift from r²SCAN in VASP, lined up by the atoms' potentials in each slab's middle, and followed to the interface along any field there.", "check_against_measurements": {"summary": "The valence offsets were compared with published measurements on 103 pairs, whatever face was measured, and the conduction offsets on 40, many of them derived from measured gaps. They were 0.91 and 0.93 eV off (root mean square). Half of the valence offsets were within 0.38 eV, but 19 missed by over 1 eV, and the worst by 3.9 eV. Sorted afterwards, those with a face that is said to be made neutral by a partly filled plane, or with a warning of a field, did no better than predicting no change, and those with a gap of over 6 eV were about 1.2 eV off. The work and the dipole are unchecked. About a fifth of the library was added after this comparison: most of its magnets, ordered alloys and semimetals, every crystal of over 24 atoms, and those with Pr, Nd or a noble gas.", "properties": {"valence offset": {"bar": "missed, with a mean error in a change of 0.92 eV, against a bar of 0.35 and 1.76 for predicting no change", "least_change_taken_as_resolved": "0.95 eV"}, "conduction offset": {"bar": "missed, with a mean error in a change of 0.70 eV, against a bar of 0.35 and 1.42 for predicting no change", "least_change_taken_as_resolved": "0.95 eV"}}}, "warnings": ["Nothing tests how far the two crystals would react in time, or whether this interface could be grown. Other faces, endings or oxygen contents can give very different values."], "substrate": {"formula": "ScNbO4", "space_group": "P2/c", "lattice_lengths_A": [4.818, 5.673, 5.089], "face": "(010)", "cells_in_the_ending": 1, "outer_planes_before_relaxing": "O₂, Sc at 0.4 Å, Nb at 1.2 Å, O₂ at 1.6 Å", "on_the_relaxed_bare_face": "each element's outermost atom lies at a depth of 0.0 Å for O, 0.6 Å for Sc and 1.1 Å for Nb", "hse06_gap_eV": 5.14, "r2scan_rvv10_gap_without_spin_orbit_coupling_eV": 4.0, "spin_orbit_coupling_included": true, "bare_ionisation_energy_eV": 8.05, "bare_electron_affinity_eV": 2.91}, "film": {"formula": "ZnO2H2", "space_group": "P2_12_12_1", "lattice_lengths_A": [4.765, 5.058, 8.44], "face": "(001)", "cells_in_the_ending": 1, "outer_planes_before_relaxing": "O, ZnH at 0.5 Å, H at 0.7 Å, O at 1.2 Å", "on_the_relaxed_bare_face": "each element's outermost atom lies at a depth of 0.0 Å for O, 0.3 Å for H and 0.8 Å for Zn", "note": "The lattice lengths are the unstrained crystal's, and the bare levels the strained film's.", "hse06_gap_eV": 4.92, "r2scan_rvv10_gap_without_spin_orbit_coupling_eV": 3.35, "spin_orbit_coupling_included": true, "bare_ionisation_energy_eV": 8.44, "bare_electron_affinity_eV": 3.52}, "fit": "1 cell of ZnO₂H₂(001) on 1 of ScNbO₄(010), with [100] along [100], in 24.5 Å² and 98 atoms; the film is strained by +1.9% and −0.2% in the plane and −0.6% along its normal", "values": {"valence_offset_eV": 0.21, "conduction_offset_eV": -0.01, "work_of_separation_J_per_m2": 1.47, "shortest_distance_across_A": 1.99, "interface_dipole_eV": 0.6, "alignment": "between types I and II, as the two conduction edges are nearly level"}, "standard_errors": {}, "definitions": {"valence_offset_eV": "The film's valence edge less the substrate's.", "conduction_offset_eV": "The film's conduction edge less the substrate's.", "work_of_separation_J_per_m2": "The energy to part the interface into two relaxed slabs, with the film still strained.", "shortest_distance_across_A": "The shortest distance between an atom of the substrate and one of the film.", "interface_dipole_eV": "How far joining raises the film's levels against the substrate's, from where a common vacuum level puts them."}, "search": ["the learned potential PET-MAD, with D3's dispersion, relaxed 32 placings, and has a work of separation of 1.45 J/m² for this one", "ScNbO₄ ends, before relaxing and in one cell of its face, in O₂, Sc at 0.4 Å, Nb at 1.2 Å, O₂ at 1.6 Å", "ZnO₂H₂ ends, before relaxing and in one cell of its face, in O, ZnH at 0.5 Å, H at 0.7 Å, O at 1.2 Å", "ZnO₂H₂ is chiral, and the search may have laid it in either hand"], "other_endings": [], "bonding": "shortest distance across 1.99 Å (Zn–O, the film's atom first); contacts within 1.17 times their covalent radii and 0.7 Å of both atoms' shortest: Zn–O 4.1 per nm² at 1.99 Å, O–Sc 4.1 per nm² at 2.10 Å", "structure": {"cell_A": [[4.818, 0.0, 0.0], [0.102, 5.088, 0.0], [0.0, 0.0, 56.0]], "symbols": "O O Sc Nb O O O O Nb Sc O O O O Sc Nb O O O O Nb Sc O O O O Sc Nb O O O O Nb Sc O O O O Sc Nb O O O O Nb Sc O O O Zn H H O O H H Zn O O Zn H H O O H H Zn O O Zn H H O O H H Zn O O Zn H H O O H H Zn O O Zn H H O O H H Zn O", "substrate_atoms": 48, "positions_from_the_learned_potential_A": [[1.34, 4.84, 6.7], [3.61, 2.81, 6.7], [4.84, 1.28, 7.36], [2.48, 3.82, 7.77], [1.36, 2.3, 8.34], [3.5, 0.25, 8.34], [3.54, 2.81, 9.48], [1.42, 4.83, 9.48], [2.44, 1.28, 9.98], [0.08, 3.82, 10.67], [3.68, 0.46, 11.11], [1.18, 2.09, 11.11], [1.23, 4.61, 12.37], [3.74, 3.02, 12.37], [0.03, 1.27, 12.76], [2.49, 3.82, 13.52], [1.4, 2.23, 13.96], [3.47, 0.31, 13.96], [3.52, 2.86, 15.16], [1.45, 4.78, 15.16], [2.43, 1.27, 15.6], [4.89, 3.82, 16.36], [3.69, 0.47, 16.75], [1.18, 2.07, 16.75], [1.23, 4.61, 18.04], [3.74, 3.02, 18.04], [0.03, 1.27, 18.43], [2.49, 3.82, 19.19], [1.4, 2.23, 19.64], [3.47, 0.31, 19.64], [3.52, 2.86, 20.83], [1.45, 4.78, 20.83], [2.43, 1.27, 21.27], [4.89, 3.82, 22.03], [3.69, 0.47, 22.43], [1.18, 2.07, 22.43], [1.25, 4.63, 23.67], [3.76, 3.03, 23.72], [0.03, 1.26, 24.09], [2.5, 3.85, 24.84], [1.41, 2.27, 25.24], [3.47, 0.33, 25.33], [3.47, 2.91, 26.57], [1.35, 4.83, 26.42], [2.34, 1.35, 26.92], [4.89, 3.96, 27.65], [3.34, 0.34, 28.2], [1.09, 2.16, 27.96], [4.53, 1.51, 49.3], [3.55, 2.85, 48.5], [4.0, 0.27, 48.64], [0.62, 1.63, 49.0], [3.69, 4.64, 48.02], [2.01, 2.1, 47.61], [0.25, 4.49, 47.04], [1.59, 2.8, 47.05], [2.38, 0.41, 46.73], [0.96, 4.31, 46.38], [3.28, 0.54, 45.0], [4.88, 4.41, 44.65], [3.96, 2.03, 44.44], [2.56, 0.4, 44.33], [4.33, 2.73, 43.84], [1.18, 0.16, 43.37], [2.96, 2.93, 42.88], [1.64, 4.56, 42.75], [0.71, 1.86, 42.55], [2.24, 3.05, 42.21], [4.63, 1.74, 40.82], [3.13, 2.95, 40.47], [3.94, 0.21, 40.26], [0.54, 1.86, 40.15], [3.67, 4.62, 39.65], [1.92, 2.1, 39.17], [0.23, 4.42, 38.66], [1.57, 2.78, 38.56], [2.39, 0.4, 38.34], [0.96, 4.31, 37.99], [3.28, 0.53, 36.6], [4.88, 4.4, 36.26], [3.96, 2.05, 36.06], [2.56, 0.4, 35.93], [4.33, 2.73, 35.45], [1.18, 0.16, 34.98], [2.92, 2.92, 34.46], [1.61, 4.54, 34.37], [0.69, 1.84, 34.14], [2.21, 3.03, 33.79], [4.6, 1.71, 32.42], [3.11, 2.92, 32.05], [3.87, 0.22, 31.84], [0.5, 1.82, 31.75], [3.61, 4.61, 31.24], [1.91, 2.06, 30.77], [0.17, 4.49, 30.22], [1.54, 2.72, 30.15], [2.32, 0.37, 29.91], [0.87, 4.33, 29.55]], "relaxed_positions_A": [[1.34, 4.84, 6.7], [3.61, 2.81, 6.7], [4.84, 1.28, 7.36], [2.48, 3.82, 7.77], [1.36, 2.3, 8.34], [3.5, 0.25, 8.34], [3.54, 2.81, 9.48], [1.42, 4.83, 9.48], [2.44, 1.28, 9.98], [0.08, 3.82, 10.67], [3.68, 0.46, 11.11], [1.18, 2.09, 11.11], [1.23, 4.61, 12.37], [3.74, 3.02, 12.37], [0.03, 1.27, 12.76], [2.49, 3.82, 13.52], [1.4, 2.23, 13.96], [3.47, 0.31, 13.96], [3.52, 2.86, 15.16], [1.45, 4.78, 15.16], [2.43, 1.27, 15.6], [4.89, 3.82, 16.36], [3.69, 0.47, 16.75], [1.18, 2.07, 16.75], [1.23, 4.61, 18.04], [3.74, 3.02, 18.04], [0.03, 1.27, 18.43], [2.49, 3.82, 19.19], [1.4, 2.23, 19.64], [3.47, 0.31, 19.64], [3.52, 2.86, 20.83], [1.45, 4.78, 20.83], [2.43, 1.27, 21.27], [4.89, 3.82, 22.03], [3.69, 0.47, 22.43], [1.18, 2.07, 22.43], [1.25, 4.63, 23.68], [3.76, 3.03, 23.73], [0.02, 1.26, 24.1], [2.49, 3.85, 24.85], [1.41, 2.25, 25.24], [3.47, 0.33, 25.34], [3.48, 2.91, 26.58], [1.35, 4.82, 26.43], [2.34, 1.35, 26.93], [4.88, 3.96, 27.66], [3.33, 0.33, 28.22], [1.08, 2.15, 27.97], [4.52, 1.52, 49.3], [3.55, 2.85, 48.51], [3.99, 0.28, 48.65], [0.62, 1.63, 49.0], [3.69, 4.65, 48.03], [2.01, 2.11, 47.61], [0.25, 4.49, 47.05], [1.58, 2.8, 47.06], [2.37, 0.41, 46.74], [0.96, 4.32, 46.39], [3.27, 0.54, 45.0], [4.88, 4.41, 44.66], [3.96, 2.04, 44.44], [2.55, 0.41, 44.33], [4.33, 2.73, 43.85], [1.18, 0.17, 43.38], [2.96, 2.94, 42.88], [1.63, 4.57, 42.76], [0.71, 1.86, 42.56], [2.23, 3.05, 42.21], [4.63, 1.74, 40.82], [3.12, 2.95, 40.48], [3.94, 0.21, 40.27], [0.54, 1.87, 40.16], [3.67, 4.62, 39.66], [1.92, 2.1, 39.18], [0.23, 4.42, 38.67], [1.56, 2.79, 38.56], [2.39, 0.41, 38.35], [0.96, 4.31, 38.0], [3.28, 0.54, 36.61], [4.88, 4.41, 36.27], [3.95, 2.06, 36.07], [2.55, 0.41, 35.94], [4.33, 2.73, 35.46], [1.18, 0.17, 34.98], [2.93, 2.93, 34.46], [1.61, 4.54, 34.38], [0.69, 1.85, 34.16], [2.21, 3.04, 33.79], [4.61, 1.7, 32.43], [3.12, 2.92, 32.06], [3.88, 0.22, 31.84], [0.51, 1.82, 31.76], [3.61, 4.61, 31.26], [1.93, 2.06, 30.77], [0.16, 4.48, 30.23], [1.55, 2.72, 30.15], [2.32, 0.36, 29.94], [0.87, 4.33, 29.56]], "largest_force_eV_per_A": 0.071}, "run_times": ["structure search with the learned potential PET-MAD and D3 (98 atoms): 207 s on 16 vCPUs (AMD EPYC).", "r²SCAN+rVV10 potentials and edges of a bulk crystal in our DFT code, 2 runs (12 to 20 atoms): 5 to 7 s each on 16 vCPUs (AMD EPYC).", "HSE06 band edges of a bulk crystal in our DFT code, 2 runs (12 to 20 atoms): 7 to 19 s each on 16 vCPUs (AMD EPYC).", "r²SCAN+rVV10 relaxation of a slab in our DFT code, 3 runs (48 to 98 atoms): 41 to 104 s each on 16 vCPUs (AMD EPYC, Intel Xeon).", "r²SCAN+rVV10 single point of a slab in our DFT code, 3 runs (48 to 98 atoms): 27 to 73 s each on 16 vCPUs (AMD EPYC, Intel Xeon)."]}